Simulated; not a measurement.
{"series": "added HX (1.4 per nm²), on a rearranged form of amorphous SiO₂ with free OH", "what_changes": "the halogen X", "about": "These values are gathered from the members' own records, and the series may have further members that aren't given here. A pair of members is compared in the methods that have both. The methods disagree on it if two put it in opposite orders, each by more than any stated margin, and it's otherwise too close to tell if one is within that margin. Signs are counted likewise. A percentage is null where the mean size is within the margin. Agreement between methods doesn't show that they're right.", "quantities": [{"quantity": "the mean energy of HX(g) → HX(surface, split or whole), in eV", "methods_and_checks": ["r²SCAN+rVV10, on the lowest structures that a search on learned potentials and DFT's relaxations found. A mean or a change counts from the starting surface. RPBE, rev-vdW-DF2 and HSE06 are single points on the r²SCAN+rVV10 structures and lattice, and of those only rev-vdW-DF2 has dispersion. The cell keeps the untreated lattice, so a modified layer can be strained. Energies have no zero-point, thermal or spin–orbit terms, and none is a barrier. These values haven't been checked against measurements. The starting surface is a rearranged form, which a search with nothing added found below the surface as it was first made."], "members": [{"member": "F", "note": "Back bonds broken in the cell: 6. Added atoms that lie beneath a neighbour, other than H on N, O or a halogen: 0. Atoms other than H, N, O, S and halogens that lie over 1.2 Å from the starting places that they best match: 6 Si (up to 1.8 Å). Still whole: 0 of the 2 HF. New bonds among the surface's own atoms: 4 Si–O.", "r²SCAN+rVV10": -2.44, "RPBE": -2.11, "rev-vdW-DF2": -2.26, "HSE06": -2.31}, {"member": "Cl", "note": "Back bonds broken in the cell: 6. Added atoms that lie beneath a neighbour, other than H on N, O or a halogen: 0. Atoms other than H, N, O, S and halogens that lie over 1.2 Å from the starting places that they best match: 6 Si (up to 1.8 Å). Still whole: 0 of the 2 HCl. New bonds among the surface's own atoms: 4 Si–O.", "r²SCAN+rVV10": -1.87, "RPBE": -1.58, "rev-vdW-DF2": -1.74, "HSE06": -1.76}], "agreement": {"margin": 0.03, "all methods": {"on_each_member's_sign": {"agree": 2, "disagree": 0}, "on_each_pair's_order": {"agree": 1, "disagree": 0}}, "RPBE against r²SCAN+rVV10": {"on_each_member's_sign": {"agree": 2, "disagree": 0}, "on_each_pair's_order": {"agree": 1, "disagree": 0}, "mean_difference": 0.31, "mean_absolute_difference_as_percent_of_the_mean_size": 14.4, "mean_absolute_difference_in_changes_between_members_as_percent_of_their_mean_size": 7.0}, "rev-vdW-DF2 against r²SCAN+rVV10": {"on_each_member's_sign": {"agree": 2, "disagree": 0}, "on_each_pair's_order": {"agree": 1, "disagree": 0}, "mean_difference": 0.155, "mean_absolute_difference_as_percent_of_the_mean_size": 7.2, "mean_absolute_difference_in_changes_between_members_as_percent_of_their_mean_size": 8.8}, "HSE06 against r²SCAN+rVV10": {"on_each_member's_sign": {"agree": 2, "disagree": 0}, "on_each_pair's_order": {"agree": 1, "disagree": 0}, "mean_difference": 0.12, "mean_absolute_difference_as_percent_of_the_mean_size": 5.6, "mean_absolute_difference_in_changes_between_members_as_percent_of_their_mean_size": 3.5}}}, {"quantity": "the rise of the vacuum level over the slab's inside, in eV", "methods_and_checks": ["r²SCAN+rVV10, on the lowest structures that a search on learned potentials and DFT's relaxations found. A mean or a change counts from the starting surface. RPBE, rev-vdW-DF2 and HSE06 are single points on the r²SCAN+rVV10 structures and lattice, and of those only rev-vdW-DF2 has dispersion. The cell keeps the untreated lattice, so a modified layer can be strained. Energies have no zero-point, thermal or spin–orbit terms, and none is a barrier. These values haven't been checked against measurements. The starting surface is a rearranged form, which a search with nothing added found below the surface as it was first made. A rebuilt layer's shift of levels depends on the structure that its search ended in, which all the methods share. In 76 such layers a second search moved it by a mean 22% (0.24 eV) in r²SCAN+rVV10, and by up to 2 eV, with a change of sign. It moved 78 plain overlayers' shifts by a mean 4%, and seven of those by 0.05 to 0.5 eV."], "members": [{"member": "F", "r²SCAN+rVV10": 0.07, "RPBE": 0.07, "rev-vdW-DF2": 0.07, "HSE06": 0.07}, {"member": "Cl", "r²SCAN+rVV10": -0.05, "RPBE": -0.03, "rev-vdW-DF2": -0.06, "HSE06": -0.06}], "agreement": {"margin": 0.03, "all methods": {"on_each_member's_sign": {"agree": 1, "disagree": 0, "too_close_to_tell": 1}, "on_each_pair's_order": {"agree": 1, "disagree": 0}}, "RPBE against r²SCAN+rVV10": {"on_each_member's_sign": {"agree": 1, "disagree": 0, "too_close_to_tell": 1}, "on_each_pair's_order": {"agree": 1, "disagree": 0}, "mean_difference": 0.01, "mean_absolute_difference_as_percent_of_the_mean_size": 16.7, "mean_absolute_difference_in_changes_between_members_as_percent_of_their_mean_size": 16.7}, "rev-vdW-DF2 against r²SCAN+rVV10": {"on_each_member's_sign": {"agree": 2, "disagree": 0}, "on_each_pair's_order": {"agree": 1, "disagree": 0}, "mean_difference": -0.005, "mean_absolute_difference_as_percent_of_the_mean_size": 8.3, "mean_absolute_difference_in_changes_between_members_as_percent_of_their_mean_size": 8.3}, "HSE06 against r²SCAN+rVV10": {"on_each_member's_sign": {"agree": 2, "disagree": 0}, "on_each_pair's_order": {"agree": 1, "disagree": 0}, "mean_difference": -0.005, "mean_absolute_difference_as_percent_of_the_mean_size": 8.3, "mean_absolute_difference_in_changes_between_members_as_percent_of_their_mean_size": 8.3}}}, {"quantity": "the energy to take off H₂O(g), in eV", "methods_and_checks": ["r²SCAN+rVV10. Each value is one local removal from the lowest structure that a search found, with ligands from within 5 Å. What stays behind was only relaxed, so a value is an upper bound, and can jump by several eV between members with the atom that was within reach and how well its hole heals. All the methods share those structures, so their agreement doesn't make such a jump a trend in etching. None has been checked against a measurement. RPBE, rev-vdW-DF2 and HSE06 are single points on the r²SCAN+rVV10 structures and lattice, and of those only rev-vdW-DF2 has dispersion. The cell keeps the untreated lattice, so a modified layer can be strained. Energies have no zero-point, thermal or spin–orbit terms, and none is a barrier."], "members": [{"member": "F", "note": "Bonds cut: 1 Si–O and 1 O–H. It had 1 of its 2 ligands, and took 1 from other atoms. With the rest in its lowest known form it would be 3.29 eV in r²SCAN+rVV10.", "r²SCAN+rVV10": 4.81, "RPBE": 4.17, "rev-vdW-DF2": 4.46, "HSE06": 4.69}, {"member": "Cl", "note": "Bonds cut: 1 Si–O and 1 O–H. It had 1 of its 2 ligands, and took 1 from other atoms. With the rest in its lowest known form it would be 1.82 eV in r²SCAN+rVV10.", "r²SCAN+rVV10": 4.79, "RPBE": 4.13, "rev-vdW-DF2": 4.43, "HSE06": 4.65}], "agreement": {"margin": 0.03, "all methods": {"on_each_member's_sign": {"agree": 2, "disagree": 0}, "on_each_pair's_order": {"agree": 0, "disagree": 0, "too_close_to_tell": 1}}, "RPBE against r²SCAN+rVV10": {"on_each_member's_sign": {"agree": 2, "disagree": 0}, "on_each_pair's_order": {"agree": 0, "disagree": 0, "too_close_to_tell": 1}, "mean_difference": -0.65, "mean_absolute_difference_as_percent_of_the_mean_size": 13.5, "mean_absolute_difference_in_changes_between_members_as_percent_of_their_mean_size": null}, "rev-vdW-DF2 against r²SCAN+rVV10": {"on_each_member's_sign": {"agree": 2, "disagree": 0}, "on_each_pair's_order": {"agree": 0, "disagree": 0, "too_close_to_tell": 1}, "mean_difference": -0.355, "mean_absolute_difference_as_percent_of_the_mean_size": 7.4, "mean_absolute_difference_in_changes_between_members_as_percent_of_their_mean_size": null}, "HSE06 against r²SCAN+rVV10": {"on_each_member's_sign": {"agree": 2, "disagree": 0}, "on_each_pair's_order": {"agree": 0, "disagree": 0, "too_close_to_tell": 1}, "mean_difference": -0.13, "mean_absolute_difference_as_percent_of_the_mean_size": 2.7, "mean_absolute_difference_in_changes_between_members_as_percent_of_their_mean_size": null}}}]}